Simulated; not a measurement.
{"material": "I4/mcm CuAl₂(101) on R-3m NiCl₂(0001)", "family": "metals on semiconductors and insulators", "design": {"substrate": "NiCl2", "film": "CuAl2", "fit": 1}, "method": "One abrupt interface between two stoichiometric slabs in vacuum, at 0 K, with the film strained to the substrate. Indices are on the axes of each space group's standard setting. Each crystal was relaxed beforehand in r²SCAN+rVV10 in VASP. The learned potential PET-MAD ranked its faces and endings, and with D3 chose the arrangement, and but for magnetic metals and some other magnets set the film's thinning and inner displacements and each slab's far face, which DFT holds as they are. r²SCAN+rVV10 in our DFT code (PAW, 480 eV, dipole correction) relaxed up to 6 Å on each side of the interface, and the same atoms of each slab alone, for up to three pairs of endings. The values are those of the pair with the highest work of separation less the cost of its two cuts, which is the potential's less what the bare slabs gain in DFT. Band edges are those of the unstrained bulk crystals in HSE06, plus any spin–orbit shift from r²SCAN in VASP, lined up by the atoms' potentials in each slab's middle, and followed to the interface along any field there.", "check_against_measurements": {"summary": "The barriers were compared with published measurements on 249 pairs, whatever face was measured and with a pair's two barriers related by its measured gap, and were 0.45 eV off for electrons and 0.53 for holes (root mean square), with the largest misses on wide gaps. Their differences between two substrates under one metal beat predicting none, though for electrons only narrowly without the gaps of over 5 eV, but those between two metals on one substrate didn't: they were 0.44 eV off against 0.38, though 70% of those measured at 0.2 eV or more had the right sign. The works were compared with those of 62 pairs, mostly from liquid drops on ceramics or glass and then raised by 28% (the median by which the solid metals' calculated surface energies exceed their liquids' measured surface tensions), and were 0.76 J/m² too high on average, most of all on nitrides, SiC and diamond, and their differences were worse than predicting none (1.04 against 0.54 J/m²). The dipole is unchecked. Where two metals' barriers were calculated to differ by 0.65 eV or more, the measured difference was typically a third of that, so a ranking of metals is the calculation's, and may not hold in real contacts. The 25 electron barriers that were calculated at 0.6 eV or less, with 1.5 eV or more for holes, were 0.5 eV too low on average. About a fifth of the library was added after this comparison: most of its magnets, ordered alloys and semimetals, every crystal of over 24 atoms, and those with Pr, Nd or a noble gas. Eleven electron barriers with those metals, seven of them Cr's, were then 0.77 eV off, or 0.43 without Cr on BN, which was 2.2 eV too low. Three more were stopped unfinished.", "properties": {"electron barrier": {"bar": "missed, with an error in a change of substrate of 0.63 eV, against a bar of 0.40 and 1.31 for predicting no change", "least_change_taken_as_resolved": "0.65 eV"}, "hole barrier": {"bar": "missed, with an error in a change of substrate of 0.80 eV, against a bar of 0.40 and 1.71 for predicting no change", "least_change_taken_as_resolved": "0.8 eV"}}, "failed": {"a barrier's change between two metals on one substrate": "an error of 0.44 eV, against a bar of 0.40 and 0.38 for predicting no change", "work of separation": "an error in a change of 1.04 J/m², against a bar of 0.45 and 0.54 for predicting no change"}}, "known_limit": "Against measurements of liquid metals on crystals with a gap, this method's works of separation did worse than predicting no change. They are those of ideal, clean faces, and can be many times the measured ones, above all on diamond, SiC and nitrides. Our DFT code often warns that a k-mesh, which is shifted off Γ, lacks the crystal's symmetry. For 107 bulk crystals with that warning, the HSE06 gaps were within 0.1 eV of VASP's. Its effect on the slabs is untested.", "warnings": ["HSE06 can miss a magnet's gap by over 1 eV. It makes those of iron(III)'s and chromium(III)'s oxides too wide, and those of manganese(II)'s compounds too narrow.", "Nothing tests how far the two crystals would react in time, or whether this interface could be grown. Other faces, endings or oxygen contents can give very different values."], "substrate": {"formula": "NiCl2", "space_group": "R-3m", "lattice_lengths_A": [3.446, 3.446, 17.095], "face": "(0001)", "cells_in_the_ending": 1, "outer_planes_before_relaxing": "Cl, Ni at 1.3 Å, Cl at 2.6 Å", "on_the_relaxed_bare_face": "each element's outermost atom lies at a depth of 0.0 Å for Cl and 1.3 Å for Ni", "hse06_gap_eV": 4.23, "r2scan_rvv10_gap_without_spin_orbit_coupling_eV": 2.34, "spin_orbit_coupling_included": false, "bare_ionisation_energy_eV": 8.13, "bare_electron_affinity_eV": 3.89}, "film": {"formula": "CuAl2", "space_group": "I4/mcm", "lattice_lengths_A": [5.99, 5.99, 4.791], "face": "(101)", "cells_in_the_ending": 1, "outer_planes_before_relaxing": "Al, Cu at 0.3 Å, Al at 0.7 Å, Al at 1.9 Å", "on_the_relaxed_bare_face": "each element's outermost atom lies at a depth of 0.0 Å for Al and 0.3 Å for Cu", "note": "The lattice lengths are the unstrained crystal's, and the bare levels the strained film's.", "bare_work_function_eV": 4.6}, "fit": "3 cells of CuAl₂(101) on 7 of NiCl₂(0001), with [010] along [01-10], in 72.0 Å² and 147 atoms; the film is strained by +4.8% and −0.4% in the plane and −2.4% along its normal", "values": {"electron_barrier_eV": 1.2, "hole_barrier_eV": 3.04, "work_of_separation_J_per_m2": 0.28, "shortest_distance_across_A": 3.25, "interface_dipole_eV": -0.49}, "standard_errors": {}, "definitions": {"electron_barrier_eV": "The substrate's conduction edge less the Fermi level.", "hole_barrier_eV": "The Fermi level less the substrate's valence edge.", "work_of_separation_J_per_m2": "The energy to part the interface into two relaxed slabs, with the film still strained.", "shortest_distance_across_A": "The shortest distance between an atom of the substrate and one of the film.", "interface_dipole_eV": "How far joining raises the film's levels against the substrate's, from where a common vacuum level puts them."}, "search": ["the learned potential PET-MAD, with D3's dispersion, relaxed 32 placings, and has a work of separation of 0.25 J/m² for this one", "NiCl₂ ends, before relaxing and in one cell of its face, in Cl, Ni at 1.3 Å, Cl at 2.6 Å", "CuAl₂ ends, before relaxing and in one cell of its face, in Al, Cu at 0.3 Å, Al at 0.7 Å, Al at 1.9 Å", "the potential has no spin, and was given Mg in place of Ni", "in the search, magnetic NiCl₂ kept its bulk's structure throughout"], "other_endings": [], "bonding": "shortest distance across 3.25 Å (Al–Cl, the film's atom first); contacts within 1.17 times their covalent radii and 0.7 Å of both atoms' shortest: none", "magnetism": ["bulk NiCl₂ is antiferromagnetic, with 1.6 µB on Ni, which came lowest from 4 collinear starts in VASP's r²SCAN before it was relaxed, by 2 meV for each magnetic atom; longer and non-collinear orders weren't tried, and the real crystal's may differ", "in our DFT code's spheres, which differ from VASP's, its magnetic atoms nearest the interface have 1.6 µB on Ni, against 1.6 µB on Ni at the bare face; inside the slab they have 1.6 µB on Ni", "NiCl₂'s cells are counted as magnetic ones, and its slab's moments needn't cancel", "with spins started as in the bulk, the joined cell has −0.4 µB, and its parts 0.0"], "moments_of_the_structures_atoms_bohr_magnetons": [-0.17, -1.59, -0.17, 0.17, 1.59, 0.17, -0.17, -1.59, -0.17, 0.16, 1.55, 0.15, -0.17, -1.59, -0.17, 0.17, 1.59, 0.17, -0.17, -1.59, -0.17, 0.16, 1.56, 0.16, -0.17, -1.59, -0.17, 0.17, 1.59, 0.17, -0.17, -1.59, -0.17, 0.16, 1.55, 0.16, -0.17, -1.59, -0.17, 0.17, 1.59, 0.17, -0.17, -1.59, -0.17, 0.16, 1.55, 0.16, -0.17, -1.59, -0.17, 0.17, 1.59, 0.17, -0.17, -1.59, -0.17, 0.16, 1.56, 0.15, -0.17, -1.59, -0.17, 0.17, 1.59, 0.17, -0.17, -1.59, -0.17, 0.16, 1.57, 0.16, -0.17, -1.59, -0.17, 0.17, 1.59, 0.17, -0.17, -1.59, -0.17, 0.16, 1.56, 0.16, 0.0, 0.0, 0.0, -0.0, 0.0, 0.0, 0.0, 0.0, 0.0, 0.0, 0.0, 0.0, 0.0, 0.0, -0.0, 0.0, 0.0, 0.0, -0.0, 0.0, -0.01, 0.0, 0.0, 0.0, 0.0, 0.0, 0.0, 0.0, 0.0, 0.0, 0.0, 0.0, 0.0, 0.0, 0.0, -0.0, 0.0, 0.0, 0.0, 0.0, 0.0, -0.01, 0.0, 0.0, 0.0, 0.0, 0.0, 0.0, 0.0, 0.0, 0.0, 0.0, 0.0, 0.0, 0.0, 0.0, -0.0, 0.0, 0.0, 0.0, -0.0, 0.0, -0.01], "structure": {"cell_A": [[0.0, 5.969, 0.0], [-12.061, -2.984, 0.0], [0.0, 0.0, 48.0]], "symbols": "Cl Ni Cl Cl Ni Cl Cl Ni Cl Cl Ni Cl Cl Ni Cl Cl Ni Cl Cl Ni Cl Cl Ni Cl Cl Ni Cl Cl Ni Cl Cl Ni Cl Cl Ni Cl Cl Ni Cl Cl Ni Cl Cl Ni Cl Cl Ni Cl Cl Ni Cl Cl Ni Cl Cl Ni Cl Cl Ni Cl Cl Ni Cl Cl Ni Cl Cl Ni Cl Cl Ni Cl Cl Ni Cl Cl Ni Cl Cl Ni Cl Cl Ni Cl Al Cu Al Al Cu Al Al Cu Al Al Cu Al Al Cu Al Al Cu Al Al Cu Al Al Cu Al Al Cu Al Al Cu Al Al Cu Al Al Cu Al Al Cu Al Al Cu Al Al Cu Al Al Cu Al Al Cu Al Al Cu Al Al Cu Al Al Cu Al Al Cu Al", "substrate_atoms": 84, "positions_from_the_learned_potential_A": [[-10.34, 1.99, 6.83], [-10.34, -0.0, 8.15], [-8.61, 0.99, 9.46], [-10.34, 0.0, 12.53], [-8.61, 0.99, 13.84], [-10.34, 1.99, 15.16], [-8.61, 0.99, 18.22], [-10.34, 1.99, 19.54], [-8.61, 2.98, 20.86], [-10.34, 1.99, 23.92], [-10.34, -0.0, 25.24], [-8.61, 0.99, 26.56], [-6.89, 1.99, 6.83], [-6.89, -0.0, 8.15], [-5.17, 0.99, 9.46], [-6.89, 0.0, 12.53], [-5.17, 0.99, 13.84], [-6.89, 1.99, 15.16], [-5.17, 0.99, 18.22], [-6.89, 1.99, 19.54], [-5.17, 2.98, 20.86], [-6.89, 1.99, 23.92], [-6.89, -0.0, 25.24], [-5.17, 0.99, 26.56], [-8.61, -0.99, 6.83], [-8.61, 2.98, 8.15], [-6.89, 3.98, 9.46], [-8.61, 2.98, 12.53], [-6.89, 3.98, 13.84], [-8.61, -0.99, 15.16], [-6.89, 3.98, 18.22], [-8.61, -0.99, 19.54], [-6.89, -0.0, 20.86], [-8.61, -0.99, 23.92], [-8.61, 2.98, 25.24], [-6.89, 3.98, 26.56], [-3.45, 1.99, 6.83], [-3.45, -0.0, 8.15], [-1.72, 0.99, 9.46], [-3.45, 0.0, 12.53], [-1.72, 0.99, 13.84], [-3.45, 1.99, 15.16], [-1.72, 0.99, 18.22], [-3.45, 1.99, 19.54], [-1.72, 2.98, 20.86], [-3.45, 1.99, 23.92], [-3.45, -0.0, 25.24], [-1.72, 0.99, 26.56], [-5.17, -0.99, 6.83], [-5.17, 2.98, 8.15], [-3.45, 3.98, 9.46], [-5.17, 2.98, 12.53], [-3.45, 3.98, 13.84], [-5.17, -0.99, 15.16], [-3.45, 3.98, 18.22], [-5.17, -0.99, 19.54], [-3.45, -0.0, 20.86], [-5.17, -0.99, 23.92], [-5.17, 2.98, 25.24], [-3.45, 3.98, 26.56], [-12.06, -0.99, 6.83], [-0.0, 0.0, 8.15], [-10.34, -1.99, 9.46], [-12.06, -2.98, 12.53], [-10.34, -1.99, 13.84], [-0.0, 1.99, 15.16], [-10.34, -1.99, 18.22], [-0.0, 1.99, 19.54], [-10.34, -0.0, 20.86], [-12.06, -0.99, 23.92], [0.0, 0.0, 25.24], [-10.34, -1.99, 26.56], [-1.72, 4.97, 6.83], [-1.72, 2.98, 8.15], [-0.0, 3.98, 9.46], [-1.72, 2.98, 12.53], [-0.0, 3.98, 13.84], [-1.72, 4.97, 15.16], [-12.06, 0.99, 18.22], [-1.72, 4.97, 19.54], [-0.0, 5.97, 20.86], [-1.72, 4.97, 23.92], [-1.72, 2.98, 25.24], [-0.0, 3.98, 26.56], [-9.52, -1.35, 41.17], [-7.61, 0.22, 40.98], [-9.97, 1.26, 40.57], [-11.61, -0.7, 39.49], [-5.92, 0.29, 39.1], [-8.28, -0.71, 38.74], [-9.93, 1.2, 37.64], [-0.3, 3.22, 37.28], [-6.73, 1.2, 36.93], [-8.34, -0.69, 35.82], [-10.76, 0.27, 35.46], [-9.15, 2.29, 35.11], [-6.75, 1.2, 34.0], [-9.16, 0.23, 33.65], [-11.58, 1.21, 33.3], [-9.21, 2.27, 32.2], [-7.57, 0.28, 31.81], [-9.91, -0.72, 31.44], [-11.54, 1.24, 30.37], [-5.86, 0.2, 29.95], [-7.98, 1.62, 29.75], [-1.48, 4.62, 41.17], [-11.63, -2.77, 40.98], [-1.93, 1.26, 40.57], [-3.57, -0.7, 39.49], [-9.94, 3.27, 39.1], [-0.24, 5.26, 38.74], [-1.89, 1.2, 37.64], [-4.32, 0.24, 37.28], [-10.75, -1.78, 36.93], [-0.3, 5.28, 35.82], [-2.72, 0.27, 35.46], [-1.11, 2.29, 35.11], [-10.77, -1.78, 34.0], [-1.12, 0.23, 33.66], [-3.56, 1.2, 33.29], [-1.17, 2.28, 32.23], [-11.58, -2.71, 31.82], [-1.87, 5.26, 31.45], [-3.5, 1.25, 30.38], [-9.89, 3.18, 29.97], [-12.02, -1.36, 29.78], [-5.5, 1.64, 41.17], [-3.59, 3.2, 40.98], [-5.95, 4.25, 40.57], [-7.59, 2.28, 39.49], [-1.9, 3.27, 39.1], [-4.26, 2.28, 38.74], [-5.91, 4.19, 37.64], [-8.34, 3.22, 37.28], [-2.71, 4.19, 36.93], [-4.32, 2.29, 35.82], [-6.74, 3.26, 35.46], [-5.13, -0.69, 35.11], [-2.73, 4.19, 34.0], [-5.15, 3.22, 33.65], [-7.58, -1.79, 33.29], [-5.21, -0.7, 32.21], [-3.55, 3.27, 31.83], [-5.9, 2.27, 31.44], [-7.52, -1.74, 30.36], [-1.84, 3.19, 30.0], [-3.95, 4.63, 29.78]], "relaxed_positions_A": [[-10.34, 1.99, 6.83], [-10.34, 0.0, 8.15], [-8.61, 0.99, 9.46], [-10.34, 0.0, 12.53], [-8.61, 0.99, 13.84], [-10.34, 1.99, 15.16], [-8.61, 0.99, 18.22], [-10.34, 1.99, 19.54], [-8.61, 2.98, 20.86], [-10.34, 1.99, 23.93], [-10.34, -0.0, 25.23], [-8.62, 0.99, 26.59], [-6.89, 1.99, 6.83], [-6.89, 0.0, 8.15], [-5.17, 0.99, 9.46], [-6.89, 0.0, 12.53], [-5.17, 0.99, 13.84], [-6.89, 1.99, 15.16], [-5.17, 0.99, 18.22], [-6.89, 1.99, 19.54], [-5.17, 2.98, 20.86], [-6.89, 1.98, 23.93], [-6.89, -0.0, 25.25], [-5.17, 1.0, 26.58], [-8.61, -0.99, 6.83], [-8.61, 2.98, 8.15], [-6.89, 3.98, 9.46], [-8.61, 2.98, 12.53], [-6.89, 3.98, 13.84], [-8.61, -0.99, 15.16], [-6.89, 3.98, 18.22], [-8.61, -0.99, 19.54], [-6.89, 0.0, 20.86], [-8.61, -0.99, 23.93], [-8.61, 2.99, 25.24], [-6.89, 3.98, 26.59], [-3.45, 1.99, 6.83], [-3.45, 0.0, 8.15], [-1.72, 0.99, 9.46], [-3.45, 0.0, 12.53], [-1.72, 0.99, 13.84], [-3.45, 1.99, 15.16], [-1.72, 0.99, 18.22], [-3.45, 1.99, 19.54], [-1.72, 2.98, 20.86], [-3.44, 2.0, 23.93], [-3.45, 0.01, 25.24], [-1.72, 0.99, 26.59], [-5.17, -0.99, 6.83], [-5.17, 2.98, 8.15], [-3.45, 3.98, 9.46], [-5.17, 2.98, 12.53], [-3.45, 3.98, 13.84], [-5.17, -0.99, 15.16], [-3.45, 3.98, 18.22], [-5.17, -0.99, 19.54], [-3.45, 0.0, 20.86], [-5.17, -0.99, 23.93], [-5.18, 2.98, 25.24], [-3.45, 3.98, 26.58], [-12.06, -0.99, 6.83], [0.0, 0.0, 8.15], [-10.34, -1.99, 9.46], [-12.06, -2.98, 12.53], [-10.34, -1.99, 13.84], [0.0, 1.99, 15.16], [-10.34, -1.99, 18.22], [0.0, 1.99, 19.54], [-10.34, 0.0, 20.86], [-12.06, -1.0, 23.93], [-0.0, -0.0, 25.24], [-10.33, -1.99, 26.58], [-1.72, 4.97, 6.83], [-1.72, 2.98, 8.15], [0.0, 3.98, 9.46], [-1.72, 2.98, 12.53], [0.0, 3.98, 13.84], [-1.72, 4.97, 15.16], [-12.06, 0.99, 18.22], [-1.72, 4.97, 19.54], [0.0, 5.97, 20.86], [-1.72, 4.97, 23.93], [-1.72, 2.98, 25.25], [0.0, 3.98, 26.58], [-9.53, -1.36, 41.18], [-7.62, 0.2, 40.99], [-9.98, 1.25, 40.58], [-11.61, -0.72, 39.5], [-5.93, 0.27, 39.11], [-8.29, -0.72, 38.75], [-9.94, 1.19, 37.65], [-0.3, 3.21, 37.28], [-6.74, 1.19, 36.94], [-8.35, -0.71, 35.83], [-10.77, 0.26, 35.47], [-9.16, 2.28, 35.12], [-6.75, 1.19, 34.01], [-9.17, 0.21, 33.65], [-11.58, 1.21, 33.3], [-9.19, 2.27, 32.17], [-7.56, 0.28, 31.81], [-9.93, -0.71, 31.44], [-11.56, 1.26, 30.36], [-5.86, 0.22, 29.97], [-7.97, 1.62, 29.71], [-1.49, 4.6, 41.18], [-11.64, -2.78, 40.99], [-1.94, 1.25, 40.58], [-3.57, -0.72, 39.5], [-9.95, 3.26, 39.11], [-0.25, 5.25, 38.75], [-1.9, 1.19, 37.65], [-4.32, 0.22, 37.28], [-10.76, -1.8, 36.94], [-0.31, 5.26, 35.83], [-2.73, 0.26, 35.47], [-1.12, 2.28, 35.12], [-10.77, -1.79, 34.02], [-1.13, 0.21, 33.65], [-3.54, 1.2, 33.3], [-1.16, 2.27, 32.19], [-11.57, -2.7, 31.83], [-1.89, 5.27, 31.45], [-3.51, 1.26, 30.37], [-9.89, 3.2, 29.98], [-12.01, -1.36, 29.74], [-5.51, 1.62, 41.18], [-3.6, 3.18, 40.99], [-5.96, 4.23, 40.58], [-7.59, 2.27, 39.5], [-1.91, 3.26, 39.11], [-4.27, 2.26, 38.75], [-5.92, 4.17, 37.65], [-8.34, 3.21, 37.28], [-2.72, 4.17, 36.94], [-4.33, 2.28, 35.83], [-6.75, 3.24, 35.47], [-5.14, -0.71, 35.12], [-2.73, 4.17, 34.02], [-5.15, 3.2, 33.65], [-7.57, -1.78, 33.29], [-5.18, -0.71, 32.18], [-3.54, 3.27, 31.83], [-5.92, 2.28, 31.44], [-7.54, -1.72, 30.35], [-1.84, 3.21, 30.0], [-3.95, 4.62, 29.74]], "largest_force_eV_per_A": 0.045}, "run_times": ["structure search with the learned potential PET-MAD and D3 (147 atoms): 180 s on 16 vCPUs (AMD EPYC).", "r²SCAN+rVV10 potentials and edges of a bulk crystal in our DFT code (6 atoms): 8 s on 16 vCPUs (AMD EPYC).", "HSE06 band edges of a bulk crystal in our DFT code (6 atoms): 24 s on 16 vCPUs (Intel Xeon).", "r²SCAN+rVV10 relaxation of a slab in our DFT code, 3 runs (63 to 147 atoms): 115 to 1,781 s each on 16 vCPUs (Intel Xeon).", "r²SCAN+rVV10 single point of a slab in our DFT code (147 atoms): 1,127 s on 60 vCPUs (Intel Xeon).", "r²SCAN+rVV10 single point of a slab in our DFT code, 2 runs (63 to 84 atoms): 125 to 463 s each on 16 vCPUs (Intel Xeon)."]}